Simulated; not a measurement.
{"formula": "AgRhSnS4", "space_group": "Imma", "property": "orbital make-up of the electronic states", "method": {"name": "r²SCAN, with Löwdin's projections of the states", "program": "our DFT code", "known_error": "In our tests on 61 crystals, our DFT code and VASP agreed within 0.05 eV on a centre and 1 point on a share nine times in ten, but another choice of orbitals often changes a share by 10 to 60% of itself, and typically moves a centre by 0.1 eV, or by 0.3 for an early metal's d and 0.7 for a metal's p."}, "notes": ["Our DFT code projects the states on free atoms' orbitals, made orthogonal by Löwdin's method, and our own script averages over energy, so counts and shares are approximate.", "A shell's centre is the mean energy of the middle 80% of its filled states, over all its element's atoms, and its marks are the means around their 10% and 90% points. Its count includes its share of the bonds, so a formally empty shell has one too.", "Energies are from the valence-band top, and states are counted down to −12 eV, or −17 for Sn 5s, Sn 5p and S 3p. A shell may have gaps between its marks, so its centre is a mean and needn't be a level. Weight in a distant band can pull a mark far out, and the centre too.", "The shares of the highest filled and the lowest empty state are means over any states that are degenerate with them. Those within 0.3 eV can differ, since a flatter band nearby can outweigh that state.", "The rest of the states lies in shells that aren't named, such as most elements' outer s, or in no orbital, as between the atoms. Most metals' empty p shells aren't projected on, so their neighbours' counts and shares take in part of that weight.", "These states are calculated without spin–orbit coupling, which would split Sn 5p.", "The remaining notes are on the crystal's structure and ground state.", "r²SCAN puts Cu's and Ag's filled d levels too high, so such a compound's gap is typically 0.6 to 1.1 eV too narrow, and can close."], "values": {"filled_shells": {"Ag 4d": {"electrons_per_atom": 9.8, "centre_eV": -3.36, "lower_mark_eV": -4.8, "upper_mark_eV": -1.5}, "Rh 4d": {"electrons_per_atom": 7.8, "centre_eV": -2.65, "lower_mark_eV": -5.1, "upper_mark_eV": -0.8}, "Sn 5s": {"electrons_per_atom": 1.3, "centre_eV": -7.83, "lower_mark_eV": -14.1, "upper_mark_eV": -2.9}, "Sn 5p": {"electrons_per_atom": 1.9, "centre_eV": null, "lower_mark_eV": null, "upper_mark_eV": -1.8}, "S 3p": {"electrons_per_atom": 4.6, "centre_eV": -3.29, "lower_mark_eV": -5.9, "upper_mark_eV": -0.7}}, "shares_within_0.3_eV_of_the_valence_band_top_percent": {"S 3p": 63, "Rh 4d": 18, "Ag 4d": 15, "Sn 5p": 1, "the rest": 3}, "shares_within_0.3_eV_of_the_conduction_band_bottom_percent": {"Rh 4d": 45, "S 3p": 29, "Sn 5p": 4, "Ag 4d": 2, "the rest": 21}, "shares_of_the_highest_filled_state_percent": {"S 3p": 63, "Rh 4d": 21, "Ag 4d": 12, "the rest": 3}, "shares_of_the_lowest_empty_state_percent": {"Rh 4d": 47, "S 3p": 15, "Sn 5p": 7, "Ag 4d": 2, "the rest": 29}}, "structure": {"cell": {"a": 7.308, "b": 7.472, "c": 10.41}, "sites": [["Ag", "4e", 0, 0.25, 0.6405], ["Rh", "4c", 0.25, 0.25, 0.25], ["Sn", "4a", 0, 0, 0], ["S", "8h", 0, 0.041, 0.2434], ["S", "8i", 0.242, 0.25, 0.0204]], "relaxed_in": "r²SCAN", "starting_structure": "a guess, made by putting other elements into another crystal's structure, and relaxing or resizing it with learned potentials"}, "ground_state": {"method": "r²SCAN", "program": "our DFT code", "energy_above_hull_meV_per_atom": 0, "magnetic_order": "none"}, "notes_on_the_results": {"notes": ["Part of Sn 5p lies far down, among the s bands, which pull its lower mark down to −13.5 eV, and can pull its centre too, which comes out at −6.48 eV, so neither is given as a value."]}, "run_times": {"this_property": ["Our DFT code, r²SCAN single point with density of states (14 atoms, 5×5×5 k-mesh, 10×10×10 k-mesh for the density of states): 31 s on 16 vCPUs (AMD EPYC)."]}}